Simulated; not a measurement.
{"material": "amorphous As₁₆Si₉Se₄₅Te₃₀", "family": "chalcogenide glasses", "design": {"Ge": 0, "As": 16, "Sb": 0, "Si": 9, "Ga": 0, "chalcogens": {"Se": 60, "Te": 40}}, "nominal_atomic_percent": {"As": 16, "Si": 9, "Se": 45.0, "Te": 30.0}, "method": "One small cell of this glass, which a learned potential quenched from the melt. r²SCAN-D3 in the DFT code relaxed the atoms without spin, in a cell whose volume the potential had set, and HSE06 was run on the result. A gap lies between a cell's highest filled and lowest empty levels at Γ. The gap without tail states leaves about four orbitals per hundred atoms out of each band. The formation energy is from the elements' crystals, with no correction. The quench is many orders of magnitude faster than any real melt's, and the glass has no hydrogen or pores, so a deposited film may be denser or lighter. This composition may crystallise or unmix when it is really melted. In tests r²SCAN-D3 lowered the potential's resting cells by 20 to 75 meV/atom, so the potential's structures are approximate.", "check_against_measurements": "None of these values has been checked against measurements.", "atoms_in_the_cell": {"As": 12, "Se": 35, "Si": 7, "Te": 23}, "shows_crystalline_order": false, "formation_energy_ev_per_atom": -0.051, "r2scan_gap_ev": 0.973, "r2scan_gap_without_tail_states_ev": 1.287, "hse06_gap_ev": 1.402, "hse06_gap_without_tail_states_ev": 1.763, "relaxation": {"converged": true, "steps": 26, "energy_change_ev": -3.049, "largest_force_left_ev_per_angstrom": 0.057}, "structure_from_the_learned_potential": {"cubic_cell_side_angstrom": 13.645, "positions_angstrom": {"As": [[4.332, 9.828, 7.814], [8.824, 0.92, 3.036], [5.543, 5.283, 1.645], [2.244, 5.166, 1.034], [7.142, 5.98, 9.244], [7.031, 7.78, 12.52], [9.965, 5.061, 2.569], [3.967, 6.858, 11.386], [3.258, 9.607, 3.976], [3.861, 5.673, 4.939], [11.283, 11.944, 3.804], [10.96, 0.748, 12.671]], "Se": [[9.656, 11.047, 5.38], [11.572, 3.244, 2.391], [4.9, 4.698, 6.867], [12.994, 13.117, 12.373], [11.269, 5.26, 12.822], [9.737, 12.541, 2.028], [3.875, 11.923, 3.608], [4.137, 1.91, 8.95], [12.776, 6.595, 8.939], [12.802, 9.153, 6.122], [9.449, 7.344, 6.091], [9.303, 5.228, 9.925], [3.575, 9.41, 11.821], [1.325, 3.998, 11.173], [11.91, 0.542, 4.61], [6.958, 0.181, 4.415], [2.28, 12.472, 10.082], [4.461, 3.941, 3.372], [0.915, 9.738, 3.291], [10.411, 9.482, 9.101], [2.875, 6.874, 9.255], [7.598, 1.602, 1.022], [11.208, 8.589, 3.03], [9.394, 12.54, 12.311], [2.504, 9.644, 6.265], [0.15, 6.159, 1.83], [1.227, 3.924, 7.747], [4.662, 3.726, 13.612], [1.713, 0.004, 6.709], [3.82, 6.981, 1.432], [11.126, 1.871, 10.54], [0.475, 7.466, 12.243], [6.204, 13.41, 0.545], [0.495, 9.82, 9.433], [7.242, 8.2, 10.152]], "Si": [[10.697, 9.016, 5.238], [3.31, 3.116, 7.2], [2.024, 5.808, 12.375], [3.311, 13.508, 8.333], [12.674, 4.456, 0.796], [0.854, 7.652, 10.0], [12.424, 8.766, 8.348]], "Te": [[3.033, 1.606, 5.174], [11.528, 5.521, 5.675], [9.302, 8.893, 13.241], [8.754, 8.468, 2.241], [7.986, 4.081, 4.02], [6.377, 11.538, 3.48], [11.147, 0.975, 6.971], [5.323, 12.238, 7.497], [0.313, 3.874, 5.362], [8.57, 12.748, 9.929], [5.806, 7.444, 4.384], [5.688, 4.618, 11.256], [5.682, 0.281, 11.717], [9.619, 3.558, 6.223], [1.361, 10.481, 0.916], [8.719, 2.753, 10.362], [8.974, 4.607, 0.162], [0.617, 2.769, 13.365], [11.016, 11.999, 8.832], [12.461, 10.961, 13.643], [2.957, 0.229, 12.123], [5.646, 9.97, 13.1], [6.499, 8.545, 6.798]]}}, "structure_relaxed_by_dft": {"cubic_cell_side_angstrom": 13.645, "positions_angstrom": {"As": [[4.444, 9.824, 7.977], [8.723, 0.829, 3.132], [5.603, 5.883, 1.216], [2.222, 5.214, 1.118], [7.238, 5.72, 9.498], [6.864, 7.664, 12.597], [9.899, 4.725, 2.76], [3.717, 7.219, 11.548], [2.832, 9.927, 4.111], [3.983, 5.733, 4.57], [11.159, 11.851, 3.651], [11.222, 0.846, 12.669]], "Se": [[9.643, 10.852, 5.208], [11.716, 2.907, 2.459], [5.018, 4.752, 6.506], [13.04, 13.005, 12.03], [11.066, 5.542, 13.407], [9.653, 12.62, 1.917], [4.09, 11.834, 3.355], [4.516, 1.917, 8.456], [12.48, 6.686, 8.998], [12.879, 9.037, 6.012], [9.455, 7.245, 5.792], [9.29, 5.107, 10.489], [3.265, 9.545, 12.048], [1.274, 4.185, 11.297], [11.995, 0.104, 4.933], [7.382, 13.351, 4.826], [2.645, 12.442, 9.761], [5.114, 4.245, 2.974], [0.951, 11.409, 3.589], [10.186, 9.644, 8.631], [2.501, 6.937, 9.476], [6.884, 1.449, 1.69], [11.283, 8.418, 2.866], [9.362, 12.887, 12.432], [2.545, 9.826, 6.555], [0.16, 6.108, 2.013], [1.411, 3.754, 7.375], [5.069, 4.044, 13.368], [2.114, 13.579, 6.309], [3.6, 7.222, 1.491], [11.28, 1.849, 10.46], [0.164, 7.571, 12.432], [6.212, 13.091, 0.609], [0.178, 9.905, 9.483], [7.244, 8.003, 10.214]], "Si": [[10.787, 8.878, 5.078], [3.467, 3.056, 6.74], [1.861, 6.03, 12.544], [3.675, 13.491, 7.977], [12.624, 4.411, 1.011], [0.466, 7.747, 10.18], [12.274, 8.817, 8.203]], "Te": [[3.453, 1.481, 4.771], [11.92, 5.259, 5.513], [8.719, 9.115, 0.149], [8.764, 7.87, 2.721], [7.989, 3.9, 4.364], [6.596, 11.356, 3.458], [10.495, 0.786, 6.854], [5.683, 12.081, 7.423], [0.182, 3.347, 5.098], [8.511, 12.8, 10.041], [5.516, 7.943, 4.381], [5.314, 4.405, 10.804], [5.918, 0.441, 11.868], [9.796, 3.727, 6.53], [1.342, 10.663, 1.103], [8.853, 2.522, 10.163], [8.972, 4.169, 0.356], [0.527, 2.837, 13.367], [10.981, 12.095, 8.829], [12.602, 10.967, 13.536], [3.155, 0.31, 11.725], [5.61, 9.827, 13.257], [6.458, 8.412, 6.887]]}}, "run_times": ["a learned potential's quench at 0.5 K/ps in LAMMPS, 4 melts to a run, 4 runs (400 atoms): 7,956 to 8,020 s each on 4 vCPUs (AMD EPYC).", "a learned potential's quench of 6 small cells in LAMMPS (77 atoms): 203 s on 4 vCPUs (AMD EPYC).", "r²SCAN-D3 relaxation, 6 runs (76 to 81 atoms): 265 to 739 s each on 16 vCPUs (AMD EPYC).", "r²SCAN-D3 single point, 6 runs (76 to 81 atoms): 10 to 20 s each on 16 vCPUs (AMD EPYC, Intel Xeon).", "HSE06 single point, 6 runs (76 to 81 atoms): 28 to 46 s each on 16 vCPUs (AMD EPYC)."]}